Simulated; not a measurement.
{"property": "how strain changes a point defect's energies", "host": "α-quartz", "formula": "SiO2", "defect": "Ge on a site of Si paired with S on a site of O", "symbol": "Ge_Si–S_O", "method": "Plane-wave PAW DFT, in a supercell of 144 sites with one k-point away from Γ, Gaussian smearing of 0.01 eV and no symmetry, at 0 K and without vibrations, dispersion or spin–orbit coupling. Each charge starts from its own lowest site, structure and spin, which a search of many sites, rebonded shapes and random moves had found in r²SCAN and HSE06, without strain and with an older build. HSE06 relaxed the atoms to 0.005 eV/Å without strain, and to 0.01 at each strain of the series. DD-r²SCAN and r²SCAN each moved the atoms again, without strain. Each method has its own lattice and elastic constants, and its cutoff's middle is 510 eV in HSE06, 570 eV in DD-r²SCAN and 570 eV in r²SCAN. DD-r²SCAN is a dielectric-dependent global hybrid on r²SCAN, whose 41.7% of exact exchange is the inverse of r²SCAN's optical permittivity. G₀W₀ gives only the slope of the host's gap, on r²SCAN's orbitals and lattice and among 4×4×2 k-points, and warned that its gap or screening isn't converged. Each relaxed cell was searched for lower electronic states, with an open shell's net spin held. A strained one starts from the unstrained structure and magnetic order, so another form may come lower under strain. Dipoles come from the stress less the perfect supercell's, averaged over the defect's own symmetry. Charged formation energies have Kumagai and Oba's correction, with r²SCAN's static permittivity and its slope in the strain. Their dipoles take the band edge's own slope, in place of the program's estimated offset.", "known_error": "Against measurements, and as a share of their mean size, HSE06 missed the volumes of 12 dopants in Si, Ge, GaAs and diamond by 20% on average, the pressure shifts of 16 levels in Si, Ge, GaAs and InP by 19%, and the traceless dipoles of 6 defects in Si and diamond by 26%, with every clear sign right. Most of those levels' shifts are largely the band's own. No other host was checked, and so no oxide or nitride.", "definitions": "Strain and stress are positive in tension. The conventional cell's a lies along x and its b in the plane of x and y, and tensors are listed as xx, yy, zz, yz, xz and xy. The elastic dipole is minus the formation energy's slope in the strain, with the atoms' chemical potentials fixed. The relaxation volume is that energy's slope in the pressure, where 1 Å³ is 6.24 meV/GPa. It's the crystal's change of volume at a fixed number of sites. An atom's listed neighbours are only its nearest, and may leave out bonds that are over about a tenth longer. A charged defect's values depend on where its electrons go, and have the Fermi level tied to the valence band's top unless they name the conduction band. Where a strain splits either edge, dipoles and slopes take its mean, while the series takes the highest valence state and the lowest conduction one. Under biaxial strain the crystal is a film on the named plane with a free face, and under uniaxial stress a bar along the named direction with free sides, both by linear elasticity. Planes or directions that are alike in HSE06 are listed apart where another method tells them apart. They may be alike only by chance. Otherwise that method's state has less symmetry, or a slight distortion was averaged away in HSE06, and then which of them is singled out is arbitrary. Slopes are for the printed orientation under each equivalent plane or direction. The series takes at each sign the one that lowers the energy most, as if the defect could turn. Each charge is oriented and turned by itself, so the difference of two charges' printed slopes needn't be a level's. The values hold only for the printed form and its copies under the host's symmetry. Any form on an unlike site or along an unlike bond wasn't strained, though it can lie close in energy and have slopes of the other sign.", "notes": ["In this host relaxation volumes, and the slopes that follow from them, can depend on the supercell's size. In r²SCAN a larger supercell changed 5 of 14 tested states' relaxation volumes in this host by 12 to 26%.", "A charged state's volume from the pressure series' energies is rough in this host. A level that involves a strongly relaxed state can depend on the cell. ", "By the search it can also take the charge -2, -1 and +3, at which it wasn't strained.", "All the methods share a supercell and k-point that needn't have the host's symmetry. Where an unpaired electron has nearly equal orbitals to choose from, that can pick one or turn the dipole."], "host_crystal": {"space_group": "P3_221", "a_b_c_Å": {"HSE06": [4.982, 4.982, 5.467], "DD-r²SCAN": [4.904, 4.904, 5.392], "r²SCAN": [4.919, 4.919, 5.416]}, "volume_per_atom_Å3": {"HSE06": 13.06, "DD-r²SCAN": 12.48, "r²SCAN": 12.61}, "bulk_modulus_GPa": {"HSE06": 32, "DD-r²SCAN": 36, "r²SCAN": 38}, "elastic_constants_in_HSE06_GPa": {"C11": 87, "C12": -3, "C13": 7, "C14": 20, "C24": -20, "C33": 94, "C44": 55, "C56": 20, "C66": 45}, "band_gap_eV": {"HSE06": 7.7, "DD-r²SCAN": 10.63, "r²SCAN": 6.61}, "gap_under_pressure_meV_per_GPa": {"HSE06": 105.0, "DD-r²SCAN": 129.0, "r²SCAN": 93.1, "G₀W₀": 77.2}, "dipole_to_add_per_unit_charge_for_the_conduction_band_in_HSE06_eV": [3.5, 3.5, 3.0, 0.0, 0.0, 0.0]}, "states": [{"charge": 1, "net_spin_μB": 1, "structure_in_HSE06": {"point_group_within_0.04_Å": "1", "in_words": "One Ge has 3 O at 1.70 to 1.72 Å and 1 S at 2.26 Å, and lies 0.28 Å from a site of Si, which in the perfect crystal has 4 neighbours at a mean 1.61 Å. One S has 1 Si at 2.19 Å and 1 Ge at 2.26 Å, and lies 0.70 Å from a site of O, which in the perfect crystal has 2 neighbours at a mean 1.61 Å. The host's other largest moves are O by 0.52 Å, O by 0.39 Å, Si by 0.35 Å and O by 0.33 Å. The largest moments, in μB, are 0.78 on S.", "nearest_atoms_Å": ["Ge 0.54 0.64 -0.79", "S -0.60 -0.59 0.73", "O 2.02 0.93 0.02", "O -0.23 2.09 -1.23", "O 0.56 -0.52 -2.06", "Si -2.49 0.38 1.30", "O -3.14 -0.90 1.96", "O -4.73 -0.81 3.99"]}, "Bader_charges_and_volumes_in_HSE06": "Ge +2.44 e and 8.4 Å³; S -0.53 e and 25.9 Å³; the perfect host's O -1.68 e and 18.2 Å³; the perfect host's Si +3.35 e and 2.7 Å³", "elastic_dipole_eV": {"HSE06": [5.6, -0.7, 2.4, 0.8, -2.2, -0.8], "DD-r²SCAN": [6.5, 0.1, 3.5, 0.5, -2.3, -1.1], "r²SCAN": [6.3, 0.4, 3.7, 0.1, -2.1, -0.9]}, "relaxation_volume_Å3": {"HSE06": 12.3, "DD-r²SCAN": 15.0, "r²SCAN": 14.5}, "relaxation_volume_with_the_Fermi_level_at_the_conduction_band_Å3": {"HSE06": 29.1, "DD-r²SCAN": 35.6, "r²SCAN": 29.4}, "slopes_of_the_formation_energy": {"meV_per_%_of_biaxial_strain": {"(0 0 1)": {"HSE06": -46, "DD-r²SCAN": -60, "r²SCAN": -59}}, "meV_per_%_of_strain_under_uniaxial_stress": {"[1 0 0]": {"HSE06": -52, "DD-r²SCAN": -60, "r²SCAN": -58}, "[1 1 0]": {"HSE06": -6, "DD-r²SCAN": -6, "r²SCAN": -5}, "[0 1 0]": {"HSE06": -7, "DD-r²SCAN": -11, "r²SCAN": -10}}}}, {"charge": 0, "net_spin_μB": 0, "structure_in_HSE06": {"point_group_within_0.1_Å": "1", "in_words": "One Ge has 3 O at 1.73 to 1.74 Å and 1 S at 2.14 Å, and lies 0.16 Å from a site of Si, which in the perfect crystal has 4 neighbours at a mean 1.61 Å. One S has 1 Si at 2.09 Å and 1 Ge at 2.14 Å, and lies 0.70 Å from a site of O, which in the perfect crystal has 2 neighbours at a mean 1.61 Å. The host's other largest moves are O by 0.53 Å, O by 0.44 Å, O by 0.40 Å and O by 0.32 Å.", "nearest_atoms_Å": ["Ge 0.52 0.61 -0.74", "S -0.57 -0.56 0.68", "O -0.16 2.11 -1.26", "O 2.09 0.93 -0.07", "O 0.69 -0.40 -2.15", "Si -2.34 0.40 1.23", "O -3.10 -0.83 1.91", "O -4.67 -0.80 3.97"]}, "Bader_charges_and_volumes_in_HSE06": "Ge +2.37 e and 8.5 Å³; S -1.10 e and 28.4 Å³", "elastic_dipole_eV": {"HSE06": [7.9, 1.7, 4.3, 2.0, -2.7, -1.1], "DD-r²SCAN": [8.9, 2.6, 5.4, 1.7, -2.8, -1.3], "r²SCAN": [8.8, 2.8, 5.7, 1.2, -2.6, -1.2]}, "relaxation_volume_Å3": {"HSE06": 23.5, "DD-r²SCAN": 25.1, "r²SCAN": 24.4}, "slopes_of_the_formation_energy": {"meV_per_%_of_biaxial_strain": {"(0 0 1)": {"HSE06": -90, "DD-r²SCAN": -106, "r²SCAN": -103}}, "meV_per_%_of_strain_under_uniaxial_stress": {"[1 0 0]": {"HSE06": -68, "DD-r²SCAN": -74, "r²SCAN": -74}, "[1 1 0]": {"HSE06": -30, "DD-r²SCAN": -28, "r²SCAN": -24}, "[0 1 0]": {"HSE06": -32, "DD-r²SCAN": -34, "r²SCAN": -32}}}}], "levels": [{"transition": "(+1/0)", "above_the_valence_band_eV": {"HSE06": 1.28, "DD-r²SCAN": 3.0, "r²SCAN": 0.6}, "growth_of_its_distance_from_the_valence_band_meV_per_GPa": {"HSE06": 70, "DD-r²SCAN": 63, "r²SCAN": 62}, "growth_of_its_distance_from_the_conduction_band_meV_per_GPa": {"HSE06": 35, "DD-r²SCAN": 66, "r²SCAN": 31}}], "agreement_of_the_methods": "Each of the defect's volumes and slopes has 3 methods. Of the 12 that aren't close to zero, they agree on every sign, and their range is a median 16% of the largest size. They agree on the order of the charges' volumes.", "series_in_HSE06": {"hydrostatic_pressure": {"volume_change_%": [-1.5, 0.0, 1.5], "pressure_GPa": [0.52, 0.0, -0.45], "band_gap_eV": [7.754, 7.702, 7.649], "charge_+1": {"change_in_formation_energy_meV": [40, 0, -31], "the_same_at_the_conduction_band_meV": [92, 0, -84], "mean_distance_from_Ge_to_its_3_nearest_O_Å": [1.708, 1.709, 1.708], "mean_distance_from_S_to_its_1_nearest_Si_Å": [2.19, 2.195, 2.201]}, "charge_0": {"change_in_formation_energy_meV": [73, 0, -67], "mean_distance_from_Ge_to_its_3_nearest_O_Å": [1.734, 1.734, 1.734], "mean_distance_from_S_to_its_1_nearest_Si_Å": [2.086, 2.09, 2.094]}, "(+1/0)_above_the_valence_band_eV": [1.315, 1.282, 1.245]}, "biaxial_strain_on_(0 0 1)": {"strain_%": [-2.0, -1.0, 0.0, 1.0, 2.0], "stress_GPa": [-1.82, -0.88, 0.0, 0.78, 1.53], "volume_change_per_unit_strain": 1.85, "band_gap_eV": [7.834, 7.768, 7.702, 7.633, 7.55], "rise_of_the_valence_top_beyond_its_mean_slope_meV": [-1, -1, 0, 4, 21], "charge_+1": {"change_in_formation_energy_meV": [104, 49, 0, -40, -56], "the_same_at_the_conduction_band_meV": [235, 115, 0, -109, -208], "mean_distance_from_Ge_to_its_3_nearest_O_Å": [1.708, 1.708, 1.709, 1.709, 1.709], "mean_distance_from_S_to_its_1_nearest_Si_Å": [2.182, 2.188, 2.195, 2.202, 2.21]}, "charge_0": {"change_in_formation_energy_meV": [193, 94, 0, -88, -170], "mean_distance_from_Ge_to_its_3_nearest_O_Å": [1.733, 1.733, 1.734, 1.735, 1.735], "mean_distance_from_S_to_its_1_nearest_Si_Å": [2.079, 2.085, 2.09, 2.096, 2.101]}, "(+1/0)_above_the_valence_band_eV": [1.371, 1.326, 1.282, 1.233, 1.168]}, "uniaxial_stress_along_[1 0 0]_unless_another_is_named": {"strain_%": [-1.0, 0.0, 1.0], "stress_GPa": [-0.8, 0.0, 0.8], "volume_change_per_unit_strain": 0.89, "band_gap_eV": [7.733, 7.702, 7.657], "rise_of_the_valence_top_beyond_its_mean_slope_meV": [0, 0, 13], "charge_+1": {"direction": ["[1 1 0]", null, "[1 0 0]"], "change_in_formation_energy_meV": [7, 0, -39], "the_same_at_the_conduction_band_meV": [38, 0, -85], "mean_distance_from_Ge_to_its_3_nearest_O_Å": [1.709, 1.709, 1.709], "mean_distance_from_S_to_its_1_nearest_Si_Å": [2.193, 2.195, 2.201]}, "charge_0": {"direction": ["[1 1 0]", null, "[1 0 0]"], "change_in_formation_energy_meV": [31, 0, -68], "mean_distance_from_Ge_to_its_3_nearest_O_Å": [1.734, 1.734, 1.735], "mean_distance_from_S_to_its_1_nearest_Si_Å": [2.088, 2.09, 2.095]}, "(+1/0)_above_the_valence_band_eV": [1.306, 1.282, 1.253]}}, "run_times": ["HSE06 relaxation and search for lower states of the perfect supercell, in the DFT code (144 atoms): 24 s on one H200.", "HSE06 relaxation and search for lower states, in the DFT code, 2 runs (144 atoms): 31 to 37 s each on one H100.", "HSE06 relaxations and searches for lower states under strain of the perfect supercell, in the DFT code, 2 runs (144 atoms): 36 to 37 s each on one H100.", "HSE06 relaxations and searches for lower states under strain of the perfect supercell, in the DFT code, 2 runs (144 atoms): 39 to 68 s each on one H200.", "HSE06 relaxations and searches for lower states under strain, in the DFT code, 2 runs (144 atoms): 148 to 174 s each on one H100.", "DD-r²SCAN relaxation and search for lower states of the perfect supercell, in the DFT code (144 atoms): 47 s on one H200.", "DD-r²SCAN relaxation and search for lower states, in the DFT code, 2 runs (144 atoms): 42 to 44 s each on one H100.", "r²SCAN relaxation and search for lower states of the perfect supercell, in the DFT code (144 atoms): 97 s on 8 vCPUs (AMD EPYC).", "r²SCAN relaxation and search for lower states, in the DFT code, 2 runs (144 atoms): 115 to 234 s each on 8 vCPUs (AMD EPYC 9755)."]}